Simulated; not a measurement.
{"material": "amorphous Si₇₂Al₂₈ oxide", "family": "silicate, aluminate and oxynitride glasses", "design": {"Al": 28, "Mg": 0, "Sr": 0, "La": 0, "Y": 0, "Sc": 0, "Ta": 0, "Ti": 0, "nitrogen": 0}, "nominal_atomic_percent": {"Si": 25.18, "Al": 9.79, "O": 65.03}, "method": "One small cell of this glass, which a learned potential quenched from the melt. r²SCAN in the DFT code relaxed the atoms without spin, in a cell whose volume the potential had set, and HSE06 was run on the result. A gap lies between a cell's highest filled and lowest empty levels at Γ, so tail and defect states count. The formation energy is from the elements' crystals and O₂ and N₂ molecules, with no correction. The quench is many orders of magnitude faster than any real melt's, and the glass has no hydrogen or pores, so a deposited film may be denser or lighter. This composition may crystallise or unmix when it is really melted.", "check_against_measurements": "None of these values has been checked against measurements.", "atoms_in_the_cell": {"Al": 8, "O": 52, "Si": 20}, "shows_crystalline_order": false, "formation_energy_ev_per_atom": -2.954, "r2scan_gap_ev": 4.854, "hse06_gap_ev": 5.976, "relaxation": {"converged": true, "steps": 6, "energy_change_ev": -0.059, "largest_force_left_ev_per_angstrom": 0.02}, "structure_from_the_learned_potential": {"cubic_cell_side_angstrom": 10.49, "positions_angstrom": {"Al": [[9.827, 1.974, 7.654], [7.944, 1.303, 3.46], [8.487, 7.028, 7.511], [2.268, 2.337, 2.33], [6.881, 1.447, 6.512], [7.877, 4.318, 7.594], [0.429, 4.784, 6.624], [4.048, 0.418, 1.87]], "O": [[3.504, 2.95, 8.989], [8.301, 10.362, 2.586], [2.333, 4.985, 10.279], [5.5, 2.4, 6.104], [4.689, 0.48, 8.424], [4.506, 7.299, 4.183], [4.077, 2.343, 2.337], [2.442, 0.58, 2.746], [6.607, 2.06, 2.638], [9.059, 3.056, 0.931], [8.122, 2.382, 7.351], [7.806, 4.195, 9.325], [4.475, 5.071, 5.901], [4.264, 5.54, 8.572], [1.341, 3.177, 3.72], [0.5, 5.281, 4.928], [5.568, 4.455, 1.504], [1.541, 8.972, 7.144], [2.893, 5.309, 3.836], [7.689, 0.508, 5.151], [0.961, 5.322, 2.127], [8.268, 8.301, 6.282], [4.807, 9.469, 2.48], [5.101, 8.199, 8.446], [2.145, 0.755, 8.449], [4.005, 9.359, 6.369], [1.252, 2.62, 1.003], [10.15, 5.047, 10.314], [10.047, 0.678, 0.81], [1.82, 4.689, 7.68], [3.667, 0.805, 0.233], [9.32, 5.389, 7.183], [7.909, 5.478, 1.148], [6.426, 10.084, 6.904], [0.288, 9.548, 2.765], [9.375, 7.61, 8.851], [2.744, 6.997, 5.972], [5.504, 3.962, 3.966], [6.19, 7.085, 2.321], [0.117, 2.949, 6.233], [6.526, 8.809, 4.372], [10.224, 0.331, 7.404], [0.797, 0.874, 4.702], [6.879, 6.35, 7.949], [7.025, 4.46, 6.099], [5.796, 6.554, 10.364], [0.662, 9.422, 9.519], [10.334, 2.389, 9.237], [9.317, 8.669, 0.768], [2.151, 9.122, 4.552], [9.241, 2.386, 3.948], [0.927, 7.191, 0.198]], "Si": [[9.565, 9.94, 1.725], [6.342, 5.892, 1.23], [1.354, 4.925, 3.639], [1.384, 10.223, 3.7], [10.328, 2.188, 0.336], [7.336, 9.394, 5.602], [0.987, 10.141, 8.128], [10.276, 8.167, 10.035], [4.978, 9.596, 7.632], [8.678, 4.442, 0.149], [3.711, 6.15, 4.969], [5.5, 3.208, 2.566], [3.474, 1.312, 9.2], [5.49, 8.206, 3.263], [2.967, 4.528, 8.825], [5.623, 3.945, 5.564], [0.154, 2.35, 4.677], [2.603, 8.603, 6.016], [5.491, 6.606, 8.784], [1.01, 5.605, 0.495]]}}, "structure_relaxed_by_dft": {"cubic_cell_side_angstrom": 10.49, "positions_angstrom": {"Al": [[9.799, 1.961, 7.669], [7.956, 1.304, 3.443], [8.495, 7.034, 7.515], [2.269, 2.35, 2.308], [6.868, 1.453, 6.504], [7.847, 4.356, 7.601], [0.418, 4.774, 6.635], [4.048, 0.403, 1.864]], "O": [[3.49, 2.941, 8.987], [8.319, 10.375, 2.563], [2.339, 4.995, 10.282], [5.487, 2.404, 6.082], [4.691, 0.469, 8.458], [4.508, 7.299, 4.181], [4.077, 2.355, 2.328], [2.433, 0.59, 2.722], [6.597, 2.063, 2.658], [9.042, 3.033, 0.93], [8.104, 2.383, 7.346], [7.817, 4.185, 9.325], [4.47, 5.076, 5.915], [4.274, 5.524, 8.564], [1.348, 3.186, 3.718], [0.487, 5.284, 4.938], [5.584, 4.456, 1.501], [1.499, 8.982, 7.094], [2.88, 5.33, 3.85], [7.688, 0.51, 5.145], [0.965, 5.317, 2.134], [8.261, 8.325, 6.305], [4.812, 9.464, 2.483], [5.129, 8.183, 8.418], [2.14, 0.737, 8.439], [3.983, 9.373, 6.402], [1.246, 2.66, 0.999], [10.159, 5.013, 10.309], [10.116, 0.68, 0.819], [1.818, 4.686, 7.684], [3.63, 0.815, 0.242], [9.315, 5.389, 7.191], [7.924, 5.473, 1.142], [6.405, 10.106, 6.891], [0.294, 9.538, 2.779], [9.378, 7.58, 8.872], [2.743, 7.012, 5.968], [5.478, 3.996, 3.962], [6.202, 7.088, 2.317], [0.114, 2.939, 6.242], [6.525, 8.809, 4.371], [10.195, 0.321, 7.424], [0.813, 0.87, 4.702], [6.889, 6.311, 7.945], [7.02, 4.46, 6.086], [5.809, 6.547, 10.36], [0.68, 9.395, 9.509], [10.341, 2.396, 9.231], [9.328, 8.682, 0.763], [2.2, 9.135, 4.525], [9.259, 2.371, 3.947], [0.916, 7.176, 0.226]], "Si": [[9.592, 9.945, 1.72], [6.363, 5.891, 1.229], [1.341, 4.933, 3.648], [1.395, 10.227, 3.694], [10.327, 2.199, 0.336], [7.331, 9.405, 5.603], [0.978, 10.13, 8.12], [10.283, 8.153, 10.044], [4.98, 9.596, 7.646], [8.682, 4.425, 0.152], [3.711, 6.153, 4.979], [5.499, 3.228, 2.569], [3.454, 1.306, 9.2], [5.497, 8.199, 3.262], [2.963, 4.527, 8.831], [5.615, 3.954, 5.564], [0.163, 2.348, 4.687], [2.601, 8.619, 6.006], [5.504, 6.591, 8.782], [1.003, 5.591, 0.499]]}}, "run_times": ["a learned potential's quench at 7 K/ps in LAMMPS, 4 melts to a run, 4 runs (398 to 403 atoms): 3,231 to 4,924 s each on 4 vCPUs (AMD EPYC).", "a learned potential's quench of 6 small cells in LAMMPS (80 atoms): 300 s on 4 vCPUs (AMD EPYC).", "r²SCAN relaxation, 6 runs (80 atoms): 15 to 39 s each on 16 vCPUs (AMD EPYC).", "r²SCAN single point, 6 runs (80 atoms): 5 to 17 s each on 16 vCPUs (AMD EPYC, Intel Xeon).", "HSE06 single point, 6 runs (80 atoms): 11 to 28 s each on 16 vCPUs (AMD EPYC, Intel Xeon)."]}